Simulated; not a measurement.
{"formula": "Sc2Ni17C3", "space_group": "R-3m", "property": "Bader charges", "method": {"name": "r²SCAN, with Bader's analysis of the density", "program": "our DFT code", "known_error": "In our tests on over 100 crystals, our DFT code's and VASP's mean charges of an element differed by 0.01 e in the median, and by about 0.3 e at most, in perchlorates, where our DFT code's match a calculation with all the electrons."}, "notes": ["Sites are numbered by element in the order of the structure's list, and are given only where an element's atoms differ by 0.05 e or more.", "A Bader charge is not an oxidation state: in a salt it's usually smaller, and in an alloy it also counts how the atoms share the space.", "Our own script averages the atoms' charges, and gives any maximum of the density on a bond between two like atoms of a non-metal or metalloid to those atoms.", "Electrons between the atoms, as in an electride, count as an atom's unless the density has a maximum there."], "caution": "The crystal's structure or ground state is in some doubt; see the notes after the results.", "structure": {"cell": {"a": 8.32, "c": 12.209}, "sites": [["Sc", "6c", 0, 0, 0.3239], ["Ni", "6c", 0, 0, 0.0984], ["Ni", "9d", 0.5, 0, 0.5], ["Ni", "18f", 0.2844, 0, 0], ["Ni", "18h", 0.1645, 0.8355, 0.1847], ["C", "9e", 0.5, 0, 0]], "relaxed_in": "r²SCAN", "starting_structure": "a guess, made by putting other elements into a known structure and scaling its cell"}, "values": {"mean_charges_e": {"Sc": 1.75, "Ni": -0.02, "C": -1.04}, "charges_of_unlike_sites_e": {"Ni1": -0.12, "Ni2": -0.14, "Ni3": 0.03, "Ni4": 0.02}, "mean_basin_volumes_Å3": {"Sc": 10.6, "Ni": 11.5, "C": 9.3}}, "ground_state": {"method": "r²SCAN", "program": "our DFT code", "energy_above_hull_meV_per_atom": 82, "magnetic_order": "antiferromagnetic"}, "notes_on_the_results": {"notes": ["The remaining notes are on the crystal's structure and ground state.", "DFT often gives a metal weak moments that the real one lacks, so this one's may not be real."]}, "run_times": {"this_property": ["Our DFT code, r²SCAN single point with Bader charges (44 atoms, 200 k-points, spin-polarised): 4.4 min on 16 vCPUs (Intel Xeon)."]}}